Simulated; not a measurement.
{"material": "Fm-3m CsH(110) on R-3m RbLuSe₂(10-14)", "family": "junctions of semiconductors and insulators", "design": {"substrate": "RbLuSe2", "film": "CsH", "fit": 1}, "method": "One abrupt interface between two stoichiometric slabs in vacuum, at 0 K, with the film strained to the substrate. Indices are on the axes of each space group's standard setting. Each crystal was relaxed beforehand in r²SCAN+rVV10 in VASP. The learned potential PET-MAD ranked its faces and endings, and with D3 chose the arrangement, and but for magnetic metals and some other magnets set the film's thinning and inner displacements and each slab's far face, which DFT holds as they are. r²SCAN+rVV10 in our DFT code (PAW, 480 eV, dipole correction) relaxed up to 6 Å on each side of the interface, and the same atoms of each slab alone, for up to three pairs of endings. The values are those of the pair with the highest work of separation less the cost of its two cuts, which is the potential's less what the bare slabs gain in DFT. Band edges are those of the unstrained bulk crystals in HSE06, plus any spin–orbit shift from r²SCAN in VASP, lined up by the atoms' potentials in each slab's middle, and followed to the interface along any field there.", "check_against_measurements": {"summary": "The valence offsets were compared with published measurements on 103 pairs, whatever face was measured, and the conduction offsets on 40, many of them derived from measured gaps. They were 0.91 and 0.93 eV off (root mean square). Half of the valence offsets were within 0.38 eV, but 19 missed by over 1 eV, and the worst by 3.9 eV. Sorted afterwards, those with a face that is said to be made neutral by a partly filled plane, or with a warning of a field, did no better than predicting no change, and those with a gap of over 6 eV were about 1.2 eV off. The work and the dipole are unchecked. About a fifth of the library was added after this comparison: most of its magnets, ordered alloys and semimetals, every crystal of over 24 atoms, and those with Pr, Nd or a noble gas.", "properties": {"valence offset": {"bar": "missed, with a mean error in a change of 0.92 eV, against a bar of 0.35 and 1.76 for predicting no change", "least_change_taken_as_resolved": "0.95 eV"}, "conduction offset": {"bar": "missed, with a mean error in a change of 0.70 eV, against a bar of 0.35 and 1.42 for predicting no change", "least_change_taken_as_resolved": "0.95 eV"}}}, "known_limit": "Where our DFT code holds a lanthanide's 4f shell in the core, it uses pslibrary's PAW files with an added f projector. That projector was set by agreement with VASP, so a repeat in VASP isn't wholly independent. Our DFT code often warns that a k-mesh, which is shifted off Γ, lacks the crystal's symmetry. For 107 bulk crystals with that warning, the HSE06 gaps were within 0.1 eV of VASP's. Its effect on the slabs is untested.", "warnings": ["The 4f electrons of Lu are held in the core, as for a trivalent atom, by pslibrary's PAW files with an added f projector that was set by agreement with VASP.", "Nothing tests how far the two crystals would react in time, or whether this interface could be grown. Other faces, endings or oxygen contents can give very different values."], "substrate": {"formula": "RbLuSe2", "space_group": "R-3m", "lattice_lengths_A": [4.111, 4.111, 23.668], "face": "(10-14)", "cells_in_the_ending": 1, "outer_planes_before_relaxing": "RbLuSe, Se at 0.5 Å", "on_the_relaxed_bare_face": "each element's outermost atom lies at a depth of 0.0 Å for Rb, 0.0 Å for Se and 0.6 Å for Lu", "hse06_gap_eV": 2.65, "r2scan_rvv10_gap_without_spin_orbit_coupling_eV": 2.34, "spin_orbit_coupling_included": true, "bare_ionisation_energy_eV": 4.75, "bare_electron_affinity_eV": 2.1}, "film": {"formula": "CsH", "space_group": "Fm-3m", "lattice_lengths_A": [6.315, 6.315, 6.315], "face": "(110)", "cells_in_the_ending": 1, "outer_planes_before_relaxing": "CsH, CsH at 2.2 Å", "on_the_relaxed_bare_face": "each element's outermost atom lies at a depth of 0.0 Å for Cs and 0.2 Å for H", "note": "The lattice lengths are the unstrained crystal's, and the bare levels the strained film's.", "hse06_gap_eV": 3.22, "r2scan_rvv10_gap_without_spin_orbit_coupling_eV": 2.56, "spin_orbit_coupling_included": true, "bare_ionisation_energy_eV": 3.65, "bare_electron_affinity_eV": 0.43}, "fit": "4 cells of CsH(110) on 3 of RbLuSe₂(10-14), with [1-10] along [20-2-1], in 113.6 Å² and 144 atoms; the film is strained by +3.1% and −2.4% in the plane and −1.2% along its normal", "values": {"valence_offset_eV": -0.34, "conduction_offset_eV": 0.23, "work_of_separation_J_per_m2": 0.47, "shortest_distance_across_A": 2.08, "interface_dipole_eV": -1.44, "alignment": "straddling (type I), with the lower conduction edge in RbLuSe₂ and the higher valence edge in RbLuSe₂"}, "standard_errors": {}, "definitions": {"valence_offset_eV": "The film's valence edge less the substrate's.", "conduction_offset_eV": "The film's conduction edge less the substrate's.", "work_of_separation_J_per_m2": "The energy to part the interface into two relaxed slabs, with the film still strained.", "shortest_distance_across_A": "The shortest distance between an atom of the substrate and one of the film.", "interface_dipole_eV": "How far joining raises the film's levels against the substrate's, from where a common vacuum level puts them."}, "search": ["the learned potential PET-MAD, with D3's dispersion, relaxed 32 placings, and has a work of separation of 0.50 J/m² for this one", "RbLuSe₂ ends, before relaxing and in one cell of its face, in RbLuSe, Se at 0.5 Å", "CsH ends, before relaxing and in one cell of its face, in CsH, CsH at 2.2 Å"], "other_endings": [], "bonding": "shortest distance across 2.08 Å (H–Lu, the film's atom first); contacts within 1.17 times their covalent radii and 0.7 Å of both atoms' shortest: H–Lu 1.8 per nm² at 2.08–2.12 Å, H–Rb 1.8 per nm² at 2.86–2.90 Å, Cs–Rb 0.9 per nm² at 3.45 Å, Cs–Se 7.0 per nm² at 3.53–3.93 Å, Cs–Lu 0.9 per nm² at 3.60 Å", "structure": {"cell_A": [[0.0, 9.207, 0.0], [-12.333, 0.0, 0.0], [0.0, 0.0, 50.4]], "symbols": "Se Rb Lu Se Se Rb Lu Se Se Rb Lu Se Se Rb Lu Se Se Rb Lu Se Se Rb Lu Se Se Rb Lu Se Se Rb Lu Se Se Rb Lu Se Se Rb Lu Se Se Rb Lu Se Se Rb Lu Se Se Rb Lu Se Se Rb Lu Se Se Rb Lu Se Se Rb Lu Se Se Rb Lu Se Se Rb Lu Se Cs H Cs H Cs H Cs H Cs H Cs H Cs H Cs H Cs H Cs H Cs H Cs H Cs H Cs H Cs H Cs H Cs H Cs H Cs H Cs H Cs H Cs H Cs H Cs H Cs H Cs H Cs H Cs H Cs H Cs H Cs H Cs H Cs H Cs H Cs H Cs H", "substrate_atoms": 72, "positions_from_the_learned_potential_A": [[-4.11, 2.72, 7.28], [-6.16, 9.16, 7.27], [-6.17, 4.48, 7.8], [-4.11, 6.46, 7.76], [-6.17, 4.55, 10.49], [-4.11, 1.83, 10.55], [-4.11, 6.52, 10.58], [-6.17, 8.41, 10.8], [-4.11, 6.39, 13.42], [-6.17, 3.7, 13.66], [-6.17, 8.3, 13.66], [-4.11, 1.02, 13.89], [-6.17, 8.22, 16.48], [-4.11, 5.54, 16.71], [-4.11, 0.93, 16.71], [-6.17, 2.85, 16.94], [-4.12, 0.83, 19.58], [-6.16, 7.37, 19.96], [-6.17, 2.77, 19.84], [-4.12, 4.69, 20.01], [-6.18, 2.67, 22.7], [-8.37, 0.06, 23.07], [-8.3, 4.65, 22.88], [-6.18, 6.44, 23.35], [-12.33, 2.72, 7.28], [-2.05, 9.16, 7.27], [-2.06, 4.48, 7.8], [-12.33, 6.46, 7.76], [-2.05, 4.55, 10.49], [-12.33, 1.83, 10.55], [-0.0, 6.52, 10.58], [-2.06, 8.41, 10.8], [-0.0, 6.39, 13.42], [-2.06, 3.7, 13.66], [-2.06, 8.3, 13.66], [-0.0, 1.02, 13.89], [-2.06, 8.22, 16.48], [-0.0, 5.54, 16.71], [-0.0, 0.93, 16.71], [-2.06, 2.85, 16.94], [-0.0, 0.84, 19.48], [-2.12, 7.38, 19.78], [-2.11, 2.75, 19.76], [-0.01, 4.72, 19.75], [-1.93, 2.74, 22.6], [-3.94, 0.06, 23.03], [-4.05, 4.62, 22.91], [-1.96, 6.49, 23.2], [-8.22, 2.72, 7.28], [-10.27, 9.16, 7.27], [-10.28, 4.48, 7.8], [-8.22, 6.46, 7.76], [-10.28, 4.55, 10.49], [-8.22, 1.83, 10.55], [-8.22, 6.52, 10.58], [-10.28, 8.41, 10.8], [-8.22, 6.39, 13.42], [-10.28, 3.7, 13.66], [-10.28, 8.3, 13.66], [-8.22, 1.02, 13.89], [-10.28, 8.22, 16.48], [-8.22, 5.54, 16.71], [-8.22, 0.93, 16.71], [-10.28, 2.85, 16.94], [-8.21, 0.83, 19.57], [-10.23, 7.37, 19.79], [-10.23, 2.75, 19.73], [-8.22, 4.7, 19.99], [-10.39, 2.73, 22.53], [-0.02, 0.06, 22.55], [-0.03, 4.76, 22.37], [-10.39, 6.49, 23.19], [-5.92, 8.66, 43.13], [-2.84, 8.68, 42.91], [-2.82, 1.77, 40.93], [-5.92, 1.75, 41.08], [-5.92, 8.66, 38.72], [-2.83, 8.66, 38.72], [-2.83, 1.76, 36.52], [-5.92, 1.76, 36.52], [-5.92, 8.66, 34.32], [-2.83, 8.66, 34.32], [-2.83, 1.76, 32.11], [-5.92, 1.76, 32.11], [-5.83, 8.59, 30.06], [-2.8, 8.76, 29.76], [-2.83, 2.0, 27.53], [-5.92, 1.71, 28.12], [-6.04, 8.76, 26.05], [-3.06, 8.99, 25.74], [-12.08, 8.66, 43.13], [-9.01, 8.68, 42.91], [-8.99, 1.77, 40.93], [-12.09, 1.75, 41.08], [-12.08, 8.66, 38.72], [-9.0, 8.66, 38.72], [-9.0, 1.76, 36.52], [-12.08, 1.76, 36.52], [-12.08, 8.66, 34.32], [-9.0, 8.66, 34.32], [-9.0, 1.76, 32.11], [-12.08, 1.76, 32.11], [-12.13, 8.56, 29.94], [-9.01, 8.56, 29.9], [-8.99, 1.66, 28.11], [-12.09, 1.65, 27.76], [-12.27, 8.36, 25.87], [-9.18, 9.19, 25.77], [-5.92, 4.06, 43.13], [-2.84, 4.08, 42.91], [-2.82, 6.37, 40.93], [-5.92, 6.35, 41.08], [-5.92, 4.06, 38.72], [-2.83, 4.06, 38.72], [-2.83, 6.36, 36.52], [-5.92, 6.36, 36.52], [-5.92, 4.06, 34.32], [-2.83, 4.06, 34.32], [-2.83, 6.36, 32.11], [-5.92, 6.36, 32.11], [-5.92, 4.14, 30.09], [-2.88, 4.19, 29.79], [-2.98, 6.25, 26.98], [-6.0, 6.38, 27.84], [-6.22, 3.87, 26.15], [-3.83, 4.21, 24.91], [-12.08, 4.06, 43.13], [-9.01, 4.08, 42.91], [-8.99, 6.37, 40.93], [-12.09, 6.35, 41.08], [-12.08, 4.06, 38.72], [-9.0, 4.06, 38.72], [-9.0, 6.36, 36.52], [-12.08, 6.36, 36.52], [-12.08, 4.06, 34.32], [-9.0, 4.06, 34.32], [-9.0, 6.36, 32.11], [-12.08, 6.36, 32.11], [-12.14, 4.07, 29.97], [-9.04, 4.24, 29.7], [-9.0, 6.48, 27.17], [-12.11, 6.07, 27.65], [-11.5, 3.72, 25.72], [-8.64, 4.26, 24.89]], "relaxed_positions_A": [[-4.11, 2.72, 7.28], [-6.16, 9.16, 7.27], [-6.17, 4.48, 7.8], [-4.11, 6.46, 7.76], [-6.17, 4.55, 10.49], [-4.11, 1.83, 10.55], [-4.11, 6.52, 10.58], [-6.17, 8.41, 10.8], [-4.11, 6.39, 13.42], [-6.17, 3.7, 13.66], [-6.17, 8.3, 13.66], [-4.11, 1.02, 13.89], [-6.17, 8.22, 16.48], [-4.11, 5.54, 16.71], [-4.11, 0.93, 16.71], [-6.17, 2.85, 16.94], [-4.12, 0.85, 19.57], [-6.17, 7.38, 19.94], [-6.17, 2.77, 19.83], [-4.12, 4.67, 20.01], [-6.17, 2.68, 22.69], [-8.37, 0.07, 23.05], [-8.29, 4.64, 22.86], [-6.18, 6.43, 23.33], [-12.33, 2.72, 7.28], [-2.05, 9.16, 7.27], [-2.06, 4.48, 7.8], [-12.33, 6.46, 7.76], [-2.05, 4.55, 10.49], [-12.33, 1.83, 10.55], [-0.0, 6.52, 10.58], [-2.06, 8.41, 10.8], [0.0, 6.39, 13.42], [-2.06, 3.7, 13.66], [-2.06, 8.3, 13.66], [0.0, 1.02, 13.89], [-2.06, 8.22, 16.48], [0.0, 5.54, 16.71], [0.0, 0.93, 16.71], [-2.06, 2.85, 16.94], [-0.0, 0.86, 19.48], [-2.12, 7.39, 19.76], [-2.1, 2.75, 19.74], [-0.01, 4.71, 19.75], [-1.93, 2.75, 22.58], [-3.94, 0.07, 23.02], [-4.04, 4.63, 22.88], [-1.96, 6.48, 23.17], [-8.22, 2.72, 7.28], [-10.27, 9.16, 7.27], [-10.28, 4.48, 7.8], [-8.22, 6.46, 7.76], [-10.28, 4.55, 10.49], [-8.22, 1.83, 10.55], [-8.22, 6.52, 10.58], [-10.28, 8.41, 10.8], [-8.22, 6.39, 13.42], [-10.28, 3.7, 13.66], [-10.28, 8.3, 13.66], [-8.22, 1.02, 13.89], [-10.28, 8.22, 16.48], [-8.22, 5.54, 16.71], [-8.22, 0.93, 16.71], [-10.28, 2.85, 16.94], [-8.22, 0.85, 19.56], [-10.23, 7.39, 19.77], [-10.23, 2.75, 19.72], [-8.22, 4.68, 20.01], [-10.39, 2.75, 22.52], [-0.01, 0.06, 22.55], [-0.02, 4.74, 22.36], [-10.38, 6.48, 23.19], [-5.93, 8.66, 43.12], [-2.86, 8.68, 42.9], [-2.84, 1.77, 40.92], [-5.93, 1.75, 41.07], [-5.93, 8.67, 38.71], [-2.85, 8.67, 38.71], [-2.85, 1.76, 36.51], [-5.93, 1.76, 36.51], [-5.93, 8.67, 34.3], [-2.85, 8.67, 34.3], [-2.85, 1.76, 32.1], [-5.93, 1.76, 32.1], [-5.84, 8.58, 30.03], [-2.8, 8.75, 29.82], [-2.84, 2.0, 27.57], [-5.92, 1.71, 28.13], [-6.03, 8.77, 26.04], [-3.04, 8.99, 25.76], [-12.1, 8.66, 43.12], [-9.02, 8.68, 42.9], [-9.0, 1.77, 40.92], [-12.1, 1.75, 41.07], [-12.1, 8.67, 38.71], [-9.01, 8.67, 38.71], [-9.01, 1.76, 36.51], [-12.1, 1.76, 36.51], [-12.1, 8.67, 34.3], [-9.01, 8.67, 34.3], [-9.01, 1.76, 32.1], [-12.1, 1.76, 32.1], [-12.13, 8.54, 29.92], [-9.01, 8.59, 29.92], [-9.0, 1.68, 28.08], [-12.09, 1.67, 27.81], [-12.26, 8.37, 25.88], [-9.16, 9.17, 25.8], [-5.93, 4.06, 43.12], [-2.86, 4.08, 42.9], [-2.84, 6.37, 40.92], [-5.93, 6.36, 41.07], [-5.93, 4.06, 38.71], [-2.85, 4.06, 38.71], [-2.85, 6.36, 36.51], [-5.93, 6.36, 36.51], [-5.93, 4.06, 34.3], [-2.85, 4.06, 34.3], [-2.85, 6.36, 32.1], [-5.93, 6.36, 32.1], [-5.93, 4.14, 30.04], [-2.88, 4.18, 29.84], [-2.98, 6.26, 26.95], [-6.0, 6.39, 27.84], [-6.21, 3.87, 26.14], [-3.8, 4.18, 24.9], [-12.1, 4.06, 43.12], [-9.02, 4.08, 42.9], [-9.0, 6.37, 40.92], [-12.1, 6.36, 41.07], [-12.1, 4.06, 38.71], [-9.01, 4.06, 38.71], [-9.01, 6.36, 36.51], [-12.1, 6.36, 36.51], [-12.1, 4.06, 34.3], [-9.01, 4.06, 34.3], [-9.01, 6.36, 32.1], [-12.1, 6.36, 32.1], [-12.15, 4.09, 29.95], [-9.04, 4.22, 29.75], [-9.02, 6.46, 27.13], [-12.12, 6.08, 27.64], [-11.55, 3.7, 25.71], [-8.65, 4.22, 24.9]], "largest_force_eV_per_A": 0.046}, "run_times": ["structure search with the learned potential PET-MAD and D3 (144 atoms): 261 s on 16 vCPUs (AMD EPYC).", "r²SCAN+rVV10 potentials and edges of a bulk crystal in our DFT code (4 atoms): 6 s on 16 vCPUs (AMD EPYC).", "HSE06 band edges of a bulk crystal in our DFT code (4 atoms): 39 s on 16 vCPUs (AMD EPYC).", "r²SCAN+rVV10 potentials and edges of a bulk crystal in our DFT code (2 atoms): 3 s on 16 vCPUs (AMD EPYC).", "HSE06 band edges of a bulk crystal in our DFT code (2 atoms): 4 s on 16 vCPUs (AMD EPYC).", "r²SCAN+rVV10 relaxation of a slab in our DFT code, 2 runs (72 to 144 atoms): 178 to 1,171 s each on 16 vCPUs (AMD EPYC).", "r²SCAN+rVV10 single point of a slab in our DFT code, 2 runs (72 to 144 atoms): 188 to 413 s each on 16 vCPUs (AMD EPYC, Intel Xeon).", "r²SCAN+rVV10 relaxation of a slab in our DFT code (72 atoms): 39 s on 16 vCPUs (AMD EPYC).", "r²SCAN+rVV10 single point of a slab in our DFT code (72 atoms): 20 s on 16 vCPUs (Intel Xeon)."]}